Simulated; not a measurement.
{"series": "Single impacts of Ar on bare W(110), along the normal, aimed at a point 0.1 Å from the highest W atom", "what_changes": "the impact's energy", "about": "These values are gathered from the members' own records, and the series may have further members that aren't given here. A pair of members is compared in the methods that have both. The methods disagree on it if two put it in opposite orders, each by more than any stated margin, and it's otherwise too close to tell if one is within that margin. Signs are counted likewise. A percentage is null where the mean size is within the margin. Agreement between methods doesn't show that they're right.", "quantities": [{"quantity": "the share of its energy that the projectile takes away, in %", "methods_and_checks": ["Each value is from one trajectory of a neutral atom into a slab at rest, by Born–Oppenheimer dynamics in VASP in the functional that is named. In r²SCAN this method passed our check against measured scattering and trapping of noble gases on Pt and W, which doesn't test damage or sputtering. The periodic cells are small, which can change what leaves and the damage. Such cells were tested against much larger ones with Ar, on a learned potential. Where either cell lost an atom off its top, both lost as many in about 70%. The counts of broken bonds differed by 28% of their mean. Bonds are judged by distance."], "members": [{"member": "15 eV", "note": "In r²SCAN: The Ar is reflected, and keeps 8.09 eV (53.9% of its energy). Nothing else leaves within 169 fs. No bond is left broken or new.", "r²SCAN": 53.9}, {"member": "25 eV", "note": "In r²SCAN: The Ar is reflected, and keeps 12.67 eV (50.7% of its energy). Nothing else leaves within 320 fs. No bond is left broken or new.", "r²SCAN": 50.7}, {"member": "35 eV", "note": "In r²SCAN: The Ar is reflected, and keeps 17.18 eV (49.1% of its energy). Nothing else leaves within 339 fs. No bond is left broken or new.", "r²SCAN": 49.1, "PBEsol": 48.6, "RPBE": 49.2}, {"member": "50 eV", "note": "In r²SCAN: The Ar is reflected, and keeps 23.82 eV (47.6% of its energy). Nothing else leaves within 421 fs. No bond is left broken or new.", "r²SCAN": 47.6}, {"member": "75 eV", "note": "In r²SCAN: The Ar is reflected, and keeps 34.79 eV (46.4% of its energy). Nothing else leaves within 703 fs. Once relaxed, atoms of the slab that have moved by over 1 Å: 2 W (the deepest began 2.2 Å beneath the host's top), of which 1 took a like atom's place. The furthest move is 2.85 Å. Bonds between its remaining atoms that are broken: 13 W–W. New ones: 4 W–W (2.71 to 3.19 Å). Its own record lists a doubt.", "r²SCAN": 46.4}]}, {"quantity": "the projectile's greatest depth beneath the host's highest atom, in Å", "methods_and_checks": ["Each value is from one trajectory of a neutral atom into a slab at rest, by Born–Oppenheimer dynamics in VASP in the functional that is named. In r²SCAN this method passed our check against measured scattering and trapping of noble gases on Pt and W, which doesn't test damage or sputtering."], "members": [{"member": "15 eV", "r²SCAN": -1.59}, {"member": "25 eV", "r²SCAN": -1.45}, {"member": "35 eV", "r²SCAN": -1.36, "PBEsol": -1.35, "RPBE": -1.36}, {"member": "50 eV", "r²SCAN": -1.26}, {"member": "75 eV", "note": "Its own record lists a doubt.", "r²SCAN": -1.15}]}, {"quantity": "the greatest kinetic energy of any of the slab's atoms, in eV", "methods_and_checks": ["Each value is from one trajectory of a neutral atom into a slab at rest, by Born–Oppenheimer dynamics in VASP in the functional that is named. In r²SCAN this method passed our check against measured scattering and trapping of noble gases on Pt and W, which doesn't test damage or sputtering."], "members": [{"member": "15 eV", "r²SCAN": 6.08}, {"member": "25 eV", "r²SCAN": 11.2}, {"member": "35 eV", "r²SCAN": 16.54, "PBEsol": 16.81, "RPBE": 16.52}, {"member": "50 eV", "r²SCAN": 24.71}, {"member": "75 eV", "note": "Its own record lists a doubt.", "r²SCAN": 38.63}]}, {"quantity": "the potential energy at the step with the greatest force on the projectile, in eV", "methods_and_checks": ["Single points in VASP on structures from one r²SCAN trajectory for each member, counted from the slab at rest and the projectile far away. All the methods share those structures, and what an impact leaves is partly chance, so their agreement doesn't make a jump between members a trend. No such energy has been checked against a measurement."], "members": [{"member": "15 eV", "r²SCAN": 13.02, "r²SCAN+rVV10": 12.82, "PBEsol": 12.28, "RPBE": 13.64}, {"member": "25 eV", "r²SCAN": 21.42, "r²SCAN+rVV10": 21.21, "PBEsol": 20.51, "RPBE": 22.09}, {"member": "35 eV", "r²SCAN": 29.46, "r²SCAN+rVV10": 29.25, "PBEsol": 28.44, "RPBE": 30.18}, {"member": "50 eV", "r²SCAN": 41.95, "r²SCAN+rVV10": 41.75, "PBEsol": 40.83, "RPBE": 42.75}, {"member": "75 eV", "note": "Its own record lists a doubt.", "r²SCAN": 62.87, "r²SCAN+rVV10": 62.67, "PBEsol": 61.63, "RPBE": 63.8}], "agreement": {"margin": 0.2, "all methods": {"on_each_member's_sign": {"agree": 5, "disagree": 0}, "on_each_pair's_order": {"agree": 10, "disagree": 0}}, "r²SCAN+rVV10 against r²SCAN": {"on_each_member's_sign": {"agree": 5, "disagree": 0}, "on_each_pair's_order": {"agree": 10, "disagree": 0}, "mean_difference": -0.204, "mean_absolute_difference_as_percent_of_the_mean_size": 0.6, "mean_absolute_difference_in_changes_between_members_as_percent_of_their_mean_size": 0.0}, "PBEsol against r²SCAN": {"on_each_member's_sign": {"agree": 5, "disagree": 0}, "on_each_pair's_order": {"agree": 10, "disagree": 0}, "mean_difference": -1.01, "mean_absolute_difference_as_percent_of_the_mean_size": 3.0, "mean_absolute_difference_in_changes_between_members_as_percent_of_their_mean_size": 1.0}, "RPBE against r²SCAN": {"on_each_member's_sign": {"agree": 5, "disagree": 0}, "on_each_pair's_order": {"agree": 10, "disagree": 0}, "mean_difference": 0.748, "mean_absolute_difference_as_percent_of_the_mean_size": 2.2, "mean_absolute_difference_in_changes_between_members_as_percent_of_their_mean_size": 0.6}}}]}